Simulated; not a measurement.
{"material": "amorphous Si₅₉Sr₃₅Al₆ oxide", "family": "silicate, aluminate and oxynitride glasses", "design": {"Al": 6, "Mg": 0, "Sr": 35, "La": 0, "Y": 0, "Sc": 0, "Ta": 0, "Ti": 0, "nitrogen": 0}, "nominal_atomic_percent": {"Si": 22.52, "Sr": 13.36, "Al": 2.29, "O": 61.83}, "method": "One small cell of this glass, which a learned potential quenched from the melt. r²SCAN in the DFT code relaxed the atoms without spin, in a cell whose volume the potential had set, and HSE06 was run on the result. A gap lies between a cell's highest filled and lowest empty levels at Γ, so tail and defect states count. The formation energy is from the elements' crystals and O₂ and N₂ molecules, with no correction. The quench is many orders of magnitude faster than any real melt's, and the glass has no hydrogen or pores, so a deposited film may be denser or lighter. This composition may crystallise or unmix when it is really melted.", "check_against_measurements": "None of these values has been checked against measurements.", "atoms_in_the_cell": {"Al": 2, "O": 49, "Si": 18, "Sr": 10}, "shows_crystalline_order": false, "formation_energy_ev_per_atom": -3.078, "r2scan_gap_ev": 4.242, "hse06_gap_ev": 5.286, "relaxation": {"converged": true, "steps": 7, "energy_change_ev": -0.109, "largest_force_left_ev_per_angstrom": 0.026}, "structure_from_the_learned_potential": {"cubic_cell_side_angstrom": 10.547, "positions_angstrom": {"Al": [[7.804, 5.268, 9.826], [4.381, 9.386, 2.771]], "O": [[3.181, 9.894, 8.443], [6.696, 0.569, 10.387], [0.52, 7.642, 0.44], [5.826, 9.301, 3.734], [8.676, 6.695, 10.035], [3.549, 7.838, 2.616], [6.135, 5.087, 10.424], [1.549, 6.524, 7.649], [5.906, 1.615, 2.15], [8.445, 6.422, 6.158], [7.858, 4.725, 8.161], [3.196, 10.528, 3.515], [8.815, 8.18, 4.217], [9.552, 8.731, 6.842], [7.506, 0.553, 4.692], [7.518, 3.779, 5.742], [8.863, 2.626, 2.432], [3.716, 6.99, 6.321], [0.526, 3.97, 3.735], [0.66, 10.469, 8.031], [10.353, 2.025, 0.25], [2.557, 1.899, 8.655], [7.509, 6.108, 2.837], [10.364, 10.394, 1.85], [8.534, 0.41, 7.809], [1.522, 7.908, 5.254], [2.009, 5.269, 5.306], [4.783, 9.894, 1.166], [1.711, 1.687, 2.087], [8.782, 8.185, 1.605], [10.14, 6.379, 2.999], [0.95, 0.63, 4.532], [8.413, 3.828, 0.117], [3.854, 4.341, 7.001], [7.043, 8.804, 6.075], [9.385, 9.134, 9.535], [4.245, 1.644, 0.057], [4.511, 6.315, 8.699], [1.631, 0.146, 10.464], [0.102, 4.402, 1.242], [5.265, 2.121, 8.208], [4.549, 5.19, 2.883], [1.985, 5.837, 2.416], [2.688, 2.624, 4.425], [3.773, 3.979, 9.689], [5.177, 0.093, 5.995], [0.738, 3.159, 6.239], [3.756, 6.223, 0.561], [6.023, 5.808, 6.584]], "Si": [[2.002, 0.346, 8.906], [7.515, 5.14, 6.608], [8.478, 8.021, 5.835], [2.074, 6.695, 6.123], [6.385, 10.013, 5.084], [9.533, 7.902, 0.1], [9.641, 9.839, 8.063], [4.511, 5.791, 7.101], [5.423, 0.817, 0.842], [4.61, 5.358, 10.03], [3.571, 6.237, 2.246], [0.709, 0.885, 1.058], [2.108, 1.232, 3.608], [0.563, 5.141, 2.597], [4.064, 2.409, 9.218], [1.557, 3.748, 5.004], [8.663, 7.133, 2.908], [9.546, 3.193, 1.106]], "Sr": [[0.994, 8.513, 2.95], [5.158, 2.652, 5.735], [7.679, 2.273, 8.893], [9.354, 2.122, 4.97], [5.907, 10.006, 8.251], [2.402, 7.814, 9.609], [6.547, 4.043, 2.337], [7.978, 0.073, 2.28], [1.504, 4.184, 8.218], [2.665, 9.854, 5.971]]}}, "structure_relaxed_by_dft": {"cubic_cell_side_angstrom": 10.547, "positions_angstrom": {"Al": [[7.797, 5.261, 9.856], [4.41, 9.396, 2.767]], "O": [[3.169, 9.856, 8.486], [6.674, 0.593, 10.347], [0.528, 7.658, 0.428], [5.84, 9.327, 3.755], [8.668, 6.691, 10.075], [3.544, 7.861, 2.595], [6.118, 5.072, 10.424], [1.528, 6.467, 7.578], [5.914, 1.648, 2.111], [8.431, 6.413, 6.177], [7.876, 4.736, 8.186], [3.255, 0.023, 3.52], [8.803, 8.166, 4.243], [9.553, 8.706, 6.871], [7.479, 0.585, 4.729], [7.555, 3.754, 5.79], [8.853, 2.626, 2.449], [3.727, 6.986, 6.322], [0.567, 3.968, 3.694], [0.671, 10.437, 8.046], [10.343, 2.051, 0.274], [2.539, 1.875, 8.636], [7.525, 6.1, 2.832], [10.363, 10.429, 1.876], [8.572, 0.425, 7.818], [1.558, 7.93, 5.235], [2.079, 5.296, 5.207], [4.847, 9.892, 1.169], [1.728, 1.699, 2.091], [8.806, 8.193, 1.638], [10.158, 6.395, 3.039], [0.991, 0.659, 4.526], [8.377, 3.797, 0.127], [3.809, 4.32, 6.982], [7.054, 8.81, 6.102], [9.381, 9.131, 9.557], [4.213, 1.594, 0.039], [4.491, 6.281, 8.679], [1.606, 0.157, 10.488], [0.034, 4.454, 1.245], [5.243, 2.107, 8.207], [4.533, 5.219, 2.885], [1.982, 5.868, 2.368], [2.735, 2.64, 4.409], [3.763, 3.964, 9.69], [5.173, 0.073, 6.037], [0.765, 3.198, 6.185], [3.756, 6.23, 0.538], [6.013, 5.739, 6.585]], "Si": [[1.999, 0.322, 8.938], [7.519, 5.126, 6.633], [8.474, 8.008, 5.857], [2.095, 6.69, 6.072], [6.382, 10.018, 5.116], [9.531, 7.907, 0.13], [9.637, 9.824, 8.084], [4.491, 5.759, 7.08], [5.427, 0.829, 0.83], [4.598, 5.344, 10.017], [3.571, 6.259, 2.234], [0.698, 0.914, 1.083], [2.153, 1.251, 3.602], [0.567, 5.167, 2.59], [4.04, 2.398, 9.219], [1.603, 3.775, 4.957], [8.675, 7.127, 2.929], [9.523, 3.212, 1.128]], "Sr": [[1.002, 8.526, 2.917], [5.184, 2.628, 5.75], [7.661, 2.26, 8.88], [9.381, 2.12, 4.928], [5.825, 9.962, 8.322], [2.357, 7.735, 9.531], [6.521, 4.054, 2.339], [7.941, 0.087, 2.295], [1.478, 4.165, 8.182], [2.64, 9.894, 5.962]]}}, "run_times": ["a learned potential's quench at 7 K/ps in LAMMPS, 4 melts to a run, 4 runs (398 to 401 atoms): 3,594 to 3,720 s each on 4 vCPUs (AMD EPYC).", "a learned potential's quench of 6 small cells in LAMMPS (81 atoms): 178 s on 4 vCPUs (AMD EPYC).", "r²SCAN relaxation, 6 runs (79 to 81 atoms): 24 to 103 s each on 16 vCPUs (AMD EPYC, Intel Xeon).", "r²SCAN single point, 6 runs (79 to 81 atoms): 6 to 18 s each on 16 vCPUs (AMD EPYC).", "HSE06 single point, 6 runs (79 to 81 atoms): 14 to 40 s each on 16 vCPUs (AMD EPYC, Intel Xeon)."]}